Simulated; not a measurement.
{"formula": "Ca2Cu3Al5", "space_group": "Ibam", "property": "orbital make-up of the electronic states", "method": {"name": "r²SCAN, with Löwdin's projections of the states", "program": "our DFT code", "known_error": "In our tests on 61 crystals, our DFT code and VASP agreed within 0.05 eV on a centre and 1 point on a share nine times in ten, but another choice of orbitals often changes a share by 10 to 60% of itself, and typically moves a centre by 0.1 eV, or by 0.3 for an early metal's d and 0.7 for a metal's p."}, "notes": ["Our DFT code projects the states on free atoms' orbitals, made orthogonal by Löwdin's method, and our own script averages over energy, so counts and shares are approximate.", "A shell's centre is the mean energy of the middle 80% of its filled states, over all its element's atoms, and its marks are the means around their 10% and 90% points. Its count includes its share of the bonds, so a formally empty shell has one too.", "Energies are from the Fermi level, and states are counted down to −12 eV, or −17 for Al 3p. A shell may have gaps between its marks, so its centre is a mean and needn't be a level. Weight in a distant band can pull a mark far out, and the centre too.", "Densities of states are of both spins, and are converged to about 5%, except beside narrow peaks and in dips. Those at the Fermi level are averaged over about 0.1 eV, so beside a steep edge they take in its tail.", "The rest of the states lies in shells that aren't named, such as most elements' outer s, or in no orbital, as between the atoms. Most metals' empty p shells aren't projected on, so their neighbours' counts and shares take in part of that weight.", "The empty d shell of Ca is projected on for the shares, and not for the counts.", "The d shell of Ca is wide enough to take in part of the neighbours' states, so its weight at the Fermi level can be too high."], "structure": {"cell": {"a": 10.604, "b": 11.72, "c": 5.882}, "sites": [["Ca", "8j", 0.244, 0.3671, 0], ["Cu", "4a", 0, 0, 0.25], ["Cu", "8j", 0.1277, 0.6259, 0], ["Al", "4b", 0.5, 0, 0.25], ["Al", "8g", 0, 0.248, 0.25], ["Al", "8j", 0.1426, 0.1081, 0]], "relaxed_in": "r²SCAN", "starting_structure": "a guess, made by putting other elements into a known structure and scaling its cell"}, "values": {"filled_shells": {"Cu 3d": {"electrons_per_atom": 9.7, "centre_eV": -3.5, "lower_mark_eV": -4.1, "upper_mark_eV": -2.7}, "Al 3p": {"electrons_per_atom": 2.6, "centre_eV": -2.73, "lower_mark_eV": -6.5, "upper_mark_eV": -0.4}}, "states_at_the_fermi_level_per_eV_per_atom": 0.37, "mean_states_per_eV_per_atom_in_ranges_from_the_fermi_level": {"−1.5 to 0 eV": 0.46, "−0.3 to 0 eV": 0.42, "0 to 0.3 eV": 0.37, "0 to 1.5 eV": 0.31}, "shares_at_the_fermi_level_percent": {"Al 3p": 56, "Ca 3d": 21, "Cu 3d": 7, "the rest": 16}, "states_at_the_fermi_level_per_eV_per_atom_of_its_element": {"Ca 3d": 0.38, "Cu 3d": 0.086, "Al 3p": 0.41}}, "ground_state": {"method": "r²SCAN", "program": "our DFT code", "energy_above_hull_meV_per_atom": 61, "magnetic_order": "none"}, "notes_on_the_results": {"notes": ["Within 1.5 eV of the Fermi level the density of states, per eV and atom and averaged over about 0.1 eV, is highest (0.54) at −0.70 eV. Within 1.5 eV of the Fermi level it is lowest (0.20) at the upper end of that range."]}, "run_times": {"this_property": ["Our DFT code, r²SCAN single point with density of states, 2 runs (20 atoms, 7×7×7 k-mesh, 13×13×13 k-mesh for the density of states): 2.4 to 2.8 min each on 16 vCPUs (Intel Xeon).", "Of these, the runs added for the analysis of the shells (methods run: r²SCAN) used 45 vCPU-minutes.", "Of these, the runs added for the analysis of the Fermi level (methods run: r²SCAN) used 38 vCPU-minutes.", "A calculation may also rest on runs that weren't added for it."]}}